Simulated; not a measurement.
{"series": "Clean interfaces of Rh(111) with liners and caps", "what_changes": "the partner, with the strain and turn that fit it", "about": "These values are gathered from the members' own records, and the series may have further members that aren't given here. A pair of members is compared in the methods that have both. The methods disagree on it if two put it in opposite orders, each by more than any stated margin, and it's otherwise too close to tell if one is within that margin. Signs are counted likewise. A percentage is null where the mean size is within the margin. Agreement between methods doesn't show that they're right.", "quantities": [{"quantity": "the work of adhesion, in J/m²", "methods_and_checks": ["The other methods are single points on those structures, scaled to their own volumes of the wire. This sort missed its lab check, of works of adhesion. Differences between pairs were off by 1.35 J/m², or 143% of their measured size. Ours was the weakest of the one to three interfaces that we calculated for a pair. Those are at 0 K, and their bare faces can be far more reactive than real ones, while most measurements were made hot."], "members": [{"member": "coincidence interface of Rh(111) with two sheets of graphene", "note": "For the superlattice the DFT code warned of dispersion_reference_change (in RPBE+D4) and unconfirmed_nonmagnetic_state (in r²SCAN). For the parted cell the DFT code warned of dispersion_reference_change (in RPBE+D4). For the cell that is parted in the wire the DFT code warned of dispersion_reference_change (in RPBE+D4).", "r²SCAN+rVV10": 0.61, "r²SCAN": 0.12, "rev-vdW-DF2": 0.44, "RPBE+D4": 1.0}, {"member": "coincidence interface of Rh(111) with Al-terminated α-Al2O3(0001)", "note": "For the cell that is parted in the wire the DFT code warned of unconfirmed_state (in PBEsol).", "r²SCAN": 1.43, "r²SCAN+rVV10": 1.95, "PBEsol": 1.45, "RPBE": 0.71}, {"member": "coincidence interface of Rh(111) with N-terminated TiN(111)", "r²SCAN": 2.13, "r²SCAN+rVV10": 2.85, "PBEsol": 2.64, "RPBE": 1.33}, {"member": "coincidence interface of Rh(111) with TiN(001)", "r²SCAN": 2.17, "r²SCAN+rVV10": 2.82, "PBEsol": 2.19, "RPBE": 1.41}, {"member": "coincidence interface of Rh(111) with β-Si3N4(0001)", "r²SCAN": 2.5, "r²SCAN+rVV10": 3.03, "PBEsol": 2.66, "RPBE": 1.79}, {"member": "coincidence interface of Rh(111) with N-terminated WC-type TaN(0001)", "r²SCAN": 2.57, "r²SCAN+rVV10": 3.34, "PBEsol": 2.86, "RPBE": 1.61}, {"member": "coincidence interface of Rh(111) with N-terminated wurtzite AlN(000-1)", "note": "For the cell that is parted in the wire the DFT code warned of unconfirmed_nonmagnetic_state (in r²SCAN).", "r²SCAN": 3.17, "r²SCAN+rVV10": 3.76, "PBEsol": 3.62, "RPBE": 2.46}, {"member": "coincidence interface of Rh(111) with O-terminated α-quartz SiO2(0001)", "note": "The bare, oxygen-rich face pairs its oxygens in ways that differ from case to case, and the lowest wasn't searched for, so its works may be high. For the parted cell the DFT code warned of lost_moment (in PBEsol and RPBE). For the cell that is parted in the wire the DFT code warned of changed_order (in r²SCAN, r²SCAN+rVV10, PBEsol and RPBE) and changed_spin (in PBEsol). ", "r²SCAN": 3.69, "r²SCAN+rVV10": 4.13, "PBEsol": 3.47, "RPBE": 2.58}, {"member": "coincidence interface of Rh(111) with hcp Co(0001)"}, {"member": "coincidence interface of Rh(111) with Si-terminated 3C-SiC(111)", "note": "For the parted cell the DFT code warned of changed_order (in r²SCAN+rVV10).", "r²SCAN": 4.39, "r²SCAN+rVV10": 4.98, "PBEsol": 4.82, "RPBE": 3.76}, {"member": "coherent interface of Rh(111) with Ru(0001)", "r²SCAN": 5.1, "r²SCAN+rVV10": 5.93, "PBEsol": 5.48, "RPBE": 4.24}, {"member": "coincidence interface of Rh(111) with bcc Ta(110)", "r²SCAN": 5.4, "r²SCAN+rVV10": 6.09, "PBEsol": 5.51, "RPBE": 4.57}, {"member": "coincidence interface of Rh(111) with Ti(0001)", "note": "For the parted cell the DFT code warned of lost_moment (in PBEsol) and unconfirmed_state (in PBEsol and RPBE).", "r²SCAN": 5.47, "r²SCAN+rVV10": 6.04, "PBEsol": 5.7, "RPBE": 4.7}, {"member": "coincidence interface of Rh(111) with Ti-terminated TiN(111)", "note": "For the parted cell the DFT code warned of unconfirmed_state (in r²SCAN, r²SCAN+rVV10, PBEsol and RPBE).", "r²SCAN": 5.56, "r²SCAN+rVV10": 6.19, "PBEsol": 5.68, "RPBE": 4.72}, {"member": "coincidence interface of Rh(111) with Ta-terminated WC-type TaN(0001)", "note": "For the parted cell the DFT code warned of lost_moment (in PBEsol and RPBE) and unconfirmed_state (in r²SCAN and r²SCAN+rVV10).", "r²SCAN": 5.8, "r²SCAN+rVV10": 6.51, "PBEsol": 5.98, "RPBE": 5.0}]}]}